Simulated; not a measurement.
{"formula": "Y2CuSn2", "space_group": "C2/m", "property": "orbital make-up of the electronic states", "method": {"name": "r²SCAN, with Löwdin's projections of the states", "program": "our DFT code", "known_error": "In our tests on 61 crystals, our DFT code and VASP agreed within 0.05 eV on a centre and 1 point on a share nine times in ten, but another choice of orbitals often changes a share by 10 to 60% of itself, and typically moves a centre by 0.1 eV, or by 0.3 for an early metal's d and 0.7 for a metal's p."}, "notes": ["Our DFT code projects the states on free atoms' orbitals, made orthogonal by Löwdin's method, and our own script averages over energy, so counts and shares are approximate.", "A shell's centre is the mean energy of the middle 80% of its filled states, over all its element's atoms, and its marks are the means around their 10% and 90% points. Its count includes its share of the bonds, so a formally empty shell has one too.", "Energies are from the Fermi level, and states are counted down to −12 eV, or −17 for Y 4d, Sn 5s and Sn 5p. A shell may have gaps between its marks, so its centre is a mean and needn't be a level. Weight in a distant band can pull a mark far out, and the centre too.", "Densities of states are of both spins, and are converged to about 5%, except beside narrow peaks and in dips. Those at the Fermi level are averaged over about 0.1 eV, so beside a steep edge they take in its tail.", "The rest of the states lies in shells that aren't named, such as most elements' outer s, or in no orbital, as between the atoms. Most metals' empty p shells aren't projected on, so their neighbours' counts and shares take in part of that weight.", "The d shell of Y is wide enough to take in part of the neighbours' states, so its weight in the filled states and at the Fermi level can be too high.", "These states are calculated without spin–orbit coupling, which would split Sn 5p.", "The remaining notes are on the crystal's structure and ground state.", "r²SCAN can give a metal moments that are too large, or that the real one lacks, and can choose the wrong order."], "values": {"filled_shells": {"Y 4d": {"electrons_per_atom": 2.1, "centre_eV": -2.04, "lower_mark_eV": -6.4, "upper_mark_eV": -0.3}, "Cu 3d": {"electrons_per_atom": 9.7, "centre_eV": -3.37, "lower_mark_eV": -3.9, "upper_mark_eV": -2.6}, "Sn 5s": {"electrons_per_atom": 1.4, "centre_eV": -7.84, "lower_mark_eV": -9.3, "upper_mark_eV": -4.2}, "Sn 5p": {"electrons_per_atom": 3.1, "centre_eV": -2.67, "lower_mark_eV": -5.3, "upper_mark_eV": -0.9}}, "states_at_the_fermi_level_per_eV_per_atom": 0.42, "mean_states_per_eV_per_atom_in_ranges_from_the_fermi_level": {"−1.5 to 0 eV": 0.5, "−0.3 to 0 eV": 0.52, "0 to 0.3 eV": 0.51, "0 to 1.5 eV": 0.46}, "shares_at_the_fermi_level_percent": {"Y 4d": 63, "Sn 5p": 23, "Cu 3d": 4, "Sn 5s": 2, "the rest": 8}, "states_at_the_fermi_level_per_eV_per_atom_of_its_element": {"Y 4d": 0.67, "Cu 3d": 0.091, "Sn 5s": 0.022, "Sn 5p": 0.24}}, "structure": {"cell": {"a": 11.1, "b": 4.438, "c": 10.863, "beta": 117.16}, "sites": [["Y", "4i", 0.0038, 0, 0.3309], ["Y", "4i", 0.1841, 0, 0.1073], ["Cu", "4i", 0.2895, 0, 0.6579], ["Sn", "4i", 0.344, 0, 0.4329], ["Sn", "4i", 0.4716, 0, 0.1198]], "relaxed_in": "r²SCAN", "starting_structure": "a guess, made by putting other elements into a known structure and scaling its cell"}, "ground_state": {"method": "r²SCAN", "program": "our DFT code", "energy_above_hull_meV_per_atom": 58, "magnetic_order": "ferromagnetic", "kind_of_order_is_decided_in_this_method": false}, "notes_on_the_results": {"notes": ["Within 1.5 eV of the Fermi level the density of states, per eV and atom and averaged over about 0.1 eV, is highest (0.89) at the lower end of that range. Within 1.5 eV of the Fermi level it is lowest (0.31) at +1.25 eV."]}, "run_times": {"this_property": ["Our DFT code, r²SCAN single point with density of states (10 atoms, 9×9×9 k-mesh, 16×16×16 k-mesh for the density of states, spin-polarised): 5.3 min on 16 vCPUs (AMD EPYC)."]}}